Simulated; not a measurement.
{"series": "The size of Mg on a site of Ge in crystals with a gap, at the charge -2", "what_changes": "the host", "about": "These values are gathered from the members' own records, and the series may have further members that aren't given here. A pair of members is compared in the methods that have both. The methods disagree on it if two put it in opposite orders, each by more than any stated margin, and it's otherwise too close to tell if one is within that margin. Signs are counted likewise. A percentage is null where the mean size is within the margin. Agreement between methods doesn't show that they're right.", "quantities": [{"quantity": "the relaxation volume with the Fermi level tied to the valence band's edge, in Å³", "methods_and_checks": ["Plane-wave PAW DFT, from supercells' stresses, with each method on its own lattice. Against measurements, and as a share of their mean size, HSE06 missed the volumes of 12 dopants in Si, Ge, GaAs and diamond by 20% on average, the pressure shifts of 16 levels in Si, Ge, GaAs and InP by 19%, and the traceless dipoles of 6 defects in Si and diamond by 26%, with every clear sign right. Most of those levels' shifts are largely the band's own. No other host was checked, and so no oxide or nitride."], "members": [{"member": "germanium", "note": "This volume may depend on the supercell."}, {"member": "quartz-type GeO2", "HSE06": 10.0, "DD-r²SCAN": 6.6, "r²SCAN": 5.7}]}]}